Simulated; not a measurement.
{"material": "P4/nmm SrHCl(001) on I-42m Cu₂ZnSiTe₄(001)", "family": "junctions of semiconductors and insulators", "design": {"substrate": "Cu2ZnSiTe4", "film": "SrHCl", "fit": 1}, "method": "One abrupt interface between two stoichiometric slabs in vacuum, at 0 K, with the film strained to the substrate. Indices are on the axes of each space group's standard setting. Each crystal was relaxed beforehand in r²SCAN+rVV10 in VASP. The learned potential PET-MAD ranked its faces and endings, and with D3 chose the arrangement, and but for magnetic metals and some other magnets set the film's thinning and inner displacements and each slab's far face, which DFT holds as they are. r²SCAN+rVV10 in our DFT code (PAW, 480 eV, dipole correction) relaxed up to 6 Å on each side of the interface, and the same atoms of each slab alone, for up to three pairs of endings. The values are those of the pair with the highest work of separation less the cost of its two cuts, which is the potential's less what the bare slabs gain in DFT. Band edges are those of the unstrained bulk crystals in HSE06, plus any spin–orbit shift from r²SCAN in VASP, lined up by the atoms' potentials in each slab's middle, and followed to the interface along any field there.", "check_against_measurements": {"summary": "The valence offsets were compared with published measurements on 103 pairs, whatever face was measured, and the conduction offsets on 40, many of them derived from measured gaps. They were 0.91 and 0.93 eV off (root mean square). Half of the valence offsets were within 0.38 eV, but 19 missed by over 1 eV, and the worst by 3.9 eV. Sorted afterwards, those with a face that is said to be made neutral by a partly filled plane, or with a warning of a field, did no better than predicting no change, and those with a gap of over 6 eV were about 1.2 eV off. The work and the dipole are unchecked. About a fifth of the library was added after this comparison: most of its magnets, ordered alloys and semimetals, every crystal of over 24 atoms, and those with Pr, Nd or a noble gas.", "properties": {"valence offset": {"bar": "missed, with a mean error in a change of 0.92 eV, against a bar of 0.35 and 1.76 for predicting no change", "least_change_taken_as_resolved": "0.95 eV"}, "conduction offset": {"bar": "missed, with a mean error in a change of 0.70 eV, against a bar of 0.35 and 1.42 for predicting no change", "least_change_taken_as_resolved": "0.95 eV"}}}, "warnings": ["Nothing tests how far the two crystals would react in time, or whether this interface could be grown. Other faces, endings or oxygen contents can give very different values."], "caution": "Some of these results are doubtful; see the notes after them.", "substrate": {"formula": "Cu2ZnSiTe4", "space_group": "I-42m", "lattice_lengths_A": [5.952, 5.952, 11.845], "face": "(001)", "cells_in_the_ending": 1, "outer_planes_before_relaxing": "Cu, Te₂ at 1.4 Å, ZnSi at 3.0 Å (the cut goes through a plane of Cu₂, and leaves it partly filled, with Cu)", "on_the_relaxed_bare_face": "each element's outermost atom lies at a depth of 0.0 Å for Cu, 0.2 Å for Te, 1.7 Å for Zn and 1.8 Å for Si", "hse06_gap_eV": 0.88, "r2scan_rvv10_gap_without_spin_orbit_coupling_eV": 0.5, "spin_orbit_coupling_included": true, "bare_ionisation_energy_eV": 4.71, "bare_electron_affinity_eV": 3.83}, "film": {"formula": "SrHCl", "space_group": "P4/nmm", "lattice_lengths_A": [4.085, 4.085, 6.942], "face": "(001)", "cells_in_the_ending": 1, "outer_planes_before_relaxing": "Cl, Sr at 1.0 Å, H₂ at 2.4 Å", "on_the_relaxed_bare_face": "each element's outermost atom lies at a depth of 0.0 Å for Cl, 1.1 Å for Sr and 2.4 Å for H", "note": "The lattice lengths are the unstrained crystal's, and the bare levels the strained film's.", "hse06_gap_eV": 5.04, "r2scan_rvv10_gap_without_spin_orbit_coupling_eV": 4.34, "spin_orbit_coupling_included": true, "bare_ionisation_energy_eV": 6.8, "bare_electron_affinity_eV": 1.76}, "fit": "2 cells of SrHCl(001) on 1 of Cu₂ZnSiTe₄(001), with [1-10] along [100], in 35.4 Å² and 68 atoms; the film is strained by +3.0% and +3.0% in the plane and −3.1% along its normal", "values": {"valence_offset_eV": -2.54, "conduction_offset_eV": 1.62, "work_of_separation_J_per_m2": 0.44, "shortest_distance_across_A": 2.37, "interface_dipole_eV": -0.45, "alignment": "straddling (type I), with the lower conduction edge in Cu₂ZnSiTe₄ and the higher valence edge in Cu₂ZnSiTe₄"}, "standard_errors": {}, "definitions": {"valence_offset_eV": "The film's valence edge less the substrate's.", "conduction_offset_eV": "The film's conduction edge less the substrate's.", "work_of_separation_J_per_m2": "The energy to part the interface into two relaxed slabs, with the film still strained.", "shortest_distance_across_A": "The shortest distance between an atom of the substrate and one of the film.", "interface_dipole_eV": "How far joining raises the film's levels against the substrate's, from where a common vacuum level puts them."}, "search": ["the learned potential PET-MAD, with D3's dispersion, relaxed 32 placings, and has a work of separation of 0.47 J/m² for this one", "Cu₂ZnSiTe₄ ends, before relaxing and in one cell of its face, in Cu, Te₂ at 1.4 Å, ZnSi at 3.0 Å (the cut goes through a plane of Cu₂, and leaves it partly filled, with Cu)", "SrHCl ends, before relaxing and in one cell of its face, in Cl, Sr at 1.0 Å, H₂ at 2.4 Å"], "other_endings": [], "bonding": "shortest distance across 2.37 Å (Cl–Cu, the film's atom first); contacts within 1.17 times their covalent radii and 0.7 Å of both atoms' shortest: Cl–Cu 2.8 per nm² at 2.37 Å, Sr–Te 5.6 per nm² at 3.64–3.65 Å", "structure": {"cell_A": [[5.952, 0.0, 0.0], [0.0, 5.952, 0.0], [0.0, 0.0, 56.0]], "symbols": "Cu Te Te Zn Si Te Te Cu Cu Te Te Zn Si Te Te Cu Cu Te Te Zn Si Te Te Cu Cu Te Te Zn Si Te Te Cu Cl Sr H H Sr Cl Cl Sr H H Sr Cl Cl Sr H H Sr Cl Cl Sr H H Sr Cl Cl Sr H H Sr Cl Cl Sr H H Sr Cl", "substrate_atoms": 32, "positions_from_the_learned_potential_A": [[2.96, 0.04, 7.13], [1.22, 4.36, 7.26], [4.75, 1.61, 7.26], [2.97, 2.97, 8.77], [5.95, 5.95, 8.84], [4.49, 4.51, 10.36], [1.46, 1.44, 10.37], [5.95, 2.98, 11.79], [2.98, 5.95, 11.79], [4.42, 1.54, 13.22], [1.54, 4.42, 13.22], [5.95, 5.95, 14.75], [2.98, 2.98, 14.75], [1.54, 1.54, 16.29], [4.42, 4.42, 16.29], [2.98, 5.95, 17.72], [5.95, 2.98, 17.72], [1.44, 4.51, 19.14], [4.51, 1.44, 19.14], [2.98, 2.98, 20.68], [5.95, 5.95, 20.68], [4.51, 4.51, 22.21], [1.44, 1.44, 22.21], [5.95, 2.98, 23.64], [2.98, 5.95, 23.64], [4.42, 1.55, 25.07], [1.52, 4.41, 25.06], [0.01, 0.01, 26.6], [2.96, 2.99, 26.6], [1.75, 1.34, 28.13], [4.33, 4.52, 28.11], [5.69, 2.58, 28.81], [4.58, 4.55, 48.87], [1.6, 4.54, 47.81], [0.11, 0.08, 46.47], [0.11, 3.05, 46.47], [4.57, 4.54, 45.13], [1.6, 4.54, 44.13], [4.58, 4.54, 42.1], [1.6, 4.54, 41.1], [0.11, 0.07, 39.75], [0.11, 3.05, 39.75], [4.58, 4.54, 38.39], [1.6, 4.54, 37.4], [4.58, 4.54, 35.37], [1.59, 4.54, 34.31], [0.09, 0.09, 33.06], [0.09, 3.04, 33.05], [4.56, 4.54, 31.67], [1.54, 4.55, 30.83], [1.6, 1.57, 48.87], [4.58, 1.57, 47.81], [3.08, 3.05, 46.47], [3.08, 0.07, 46.47], [1.6, 1.56, 45.13], [4.58, 1.56, 44.13], [1.6, 1.56, 42.1], [4.58, 1.56, 41.1], [3.09, 3.05, 39.75], [3.09, 0.07, 39.75], [1.6, 1.56, 38.39], [4.58, 1.56, 37.4], [1.6, 1.56, 35.37], [4.58, 1.56, 34.36], [3.1, 3.04, 33.03], [3.1, 0.09, 33.03], [1.6, 1.56, 31.68], [4.63, 1.54, 30.72]], "relaxed_positions_A": [[2.96, 0.04, 7.13], [1.22, 4.36, 7.26], [4.75, 1.61, 7.26], [2.97, 2.97, 8.77], [5.95, 5.95, 8.84], [4.49, 4.51, 10.36], [1.46, 1.44, 10.37], [5.95, 2.98, 11.79], [2.98, 5.95, 11.79], [4.42, 1.54, 13.22], [1.54, 4.42, 13.22], [5.95, 5.95, 14.75], [2.98, 2.98, 14.75], [1.54, 1.54, 16.29], [4.42, 4.42, 16.29], [2.98, 5.95, 17.72], [5.95, 2.98, 17.72], [1.44, 4.51, 19.14], [4.51, 1.44, 19.14], [2.98, 2.98, 20.68], [5.95, 5.95, 20.68], [4.51, 4.51, 22.21], [1.44, 1.44, 22.21], [5.95, 2.98, 23.64], [2.98, 5.95, 23.64], [4.42, 1.55, 25.06], [1.53, 4.41, 25.04], [0.02, 0.01, 26.59], [2.97, 2.99, 26.6], [1.74, 1.36, 28.12], [4.34, 4.51, 28.11], [5.7, 2.58, 28.84], [4.56, 4.54, 48.93], [1.58, 4.54, 47.87], [0.09, 0.07, 46.52], [0.09, 3.05, 46.52], [4.55, 4.53, 45.19], [1.58, 4.53, 44.18], [4.56, 4.53, 42.15], [1.58, 4.53, 41.16], [0.09, 0.07, 39.8], [0.09, 3.04, 39.8], [4.55, 4.53, 38.45], [1.58, 4.53, 37.45], [4.56, 4.53, 35.42], [1.58, 4.53, 34.41], [0.08, 0.08, 33.1], [0.08, 3.03, 33.1], [4.55, 4.53, 31.75], [1.5, 4.53, 30.78], [1.58, 1.57, 48.93], [4.55, 1.56, 47.87], [3.06, 3.05, 46.52], [3.06, 0.07, 46.52], [1.57, 1.56, 45.19], [4.56, 1.56, 44.18], [1.58, 1.56, 42.15], [4.55, 1.56, 41.16], [3.06, 3.04, 39.8], [3.07, 0.07, 39.8], [1.58, 1.56, 38.45], [4.56, 1.56, 37.45], [1.58, 1.56, 35.42], [4.56, 1.56, 34.46], [3.08, 3.03, 33.07], [3.09, 0.09, 33.07], [1.58, 1.56, 31.75], [4.63, 1.55, 30.69]], "largest_force_eV_per_A": 0.064}, "notes_on_the_results": {"known_limit": "Our DFT code often warns that a k-mesh, which is shifted off Γ, lacks the crystal's symmetry. For 107 bulk crystals with that warning, the HSE06 gaps were within 0.1 eV of VASP's. Its effect on the slabs is untested. ", "warnings": ["Cu₂ZnSiTe₄'s bare levels, and so the dipole, are those of its partly filled plane, and may be far from a real surface's. So may the line-up, where the crystals hardly bond.", "Alone, the slab of Cu₂ZnSiTe₄ has rearranged, moving an atom of Cu by 1.2 Å. Its bare levels are that slab's, and the work is measured against it."]}, "run_times": ["structure search with the learned potential PET-MAD and D3 (68 atoms): 146 s on 16 vCPUs (AMD EPYC).", "r²SCAN+rVV10 potentials and edges of a bulk crystal in our DFT code, 2 runs (6 to 8 atoms): 6 to 8 s each on 16 vCPUs (AMD EPYC).", "HSE06 band edges of a bulk crystal in our DFT code, 2 runs (6 to 8 atoms): 14 to 17 s each on 16 vCPUs (AMD EPYC, Intel Xeon).", "r²SCAN+rVV10 relaxation of a slab in our DFT code, 3 runs (32 to 68 atoms): 64 to 439 s each on 16 vCPUs (Intel Xeon).", "r²SCAN+rVV10 single point of a slab in our DFT code, 3 runs (32 to 68 atoms): 30 to 134 s each on 16 vCPUs (Intel Xeon)."]}